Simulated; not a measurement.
{"material": "Fd-3m TiW(110) [bcc (110)] on Cmc2₁ BaZnF₄(110)", "family": "metals on semiconductors and insulators", "design": {"substrate": "BaZnF4", "film": "TiW", "fit": 1}, "method": "One abrupt interface between two stoichiometric slabs in vacuum, at 0 K, with the film strained to the substrate. Indices are on the axes of each space group's standard setting. Each crystal was relaxed beforehand in r²SCAN+rVV10 in VASP. The learned potential PET-MAD ranked its faces and endings, and with D3 chose the arrangement, and but for magnetic metals and some other magnets set the film's thinning and inner displacements and each slab's far face, which DFT holds as they are. r²SCAN+rVV10 in our DFT code (PAW, 480 eV, dipole correction) relaxed up to 6 Å on each side of the interface, and the same atoms of each slab alone, for up to three pairs of endings. The values are those of the pair with the highest work of separation less the cost of its two cuts, which is the potential's less what the bare slabs gain in DFT. Band edges are those of the unstrained bulk crystals in HSE06, plus any spin–orbit shift from r²SCAN in VASP, lined up by the atoms' potentials in each slab's middle, and followed to the interface along any field there.", "check_against_measurements": {"summary": "The barriers were compared with published measurements on 249 pairs, whatever face was measured and with a pair's two barriers related by its measured gap, and were 0.45 eV off for electrons and 0.53 for holes (root mean square), with the largest misses on wide gaps. Their differences between two substrates under one metal beat predicting none, though for electrons only narrowly without the gaps of over 5 eV, but those between two metals on one substrate didn't: they were 0.44 eV off against 0.38, though 70% of those measured at 0.2 eV or more had the right sign. The works were compared with those of 62 pairs, mostly from liquid drops on ceramics or glass and then raised by 28% (the median by which the solid metals' calculated surface energies exceed their liquids' measured surface tensions), and were 0.76 J/m² too high on average, most of all on nitrides, SiC and diamond, and their differences were worse than predicting none (1.04 against 0.54 J/m²). The dipole is unchecked. Where two metals' barriers were calculated to differ by 0.65 eV or more, the measured difference was typically a third of that, so a ranking of metals is the calculation's, and may not hold in real contacts. The 25 electron barriers that were calculated at 0.6 eV or less, with 1.5 eV or more for holes, were 0.5 eV too low on average. About a fifth of the library was added after this comparison: most of its magnets, ordered alloys and semimetals, every crystal of over 24 atoms, and those with Pr, Nd or a noble gas. Eleven electron barriers with those metals, seven of them Cr's, were then 0.77 eV off, or 0.43 without Cr on BN, which was 2.2 eV too low. Three more were stopped unfinished.", "properties": {"electron barrier": {"bar": "missed, with an error in a change of substrate of 0.63 eV, against a bar of 0.40 and 1.31 for predicting no change", "least_change_taken_as_resolved": "0.65 eV"}, "hole barrier": {"bar": "missed, with an error in a change of substrate of 0.80 eV, against a bar of 0.40 and 1.71 for predicting no change", "least_change_taken_as_resolved": "0.8 eV"}}, "failed": {"a barrier's change between two metals on one substrate": "an error of 0.44 eV, against a bar of 0.40 and 0.38 for predicting no change", "work of separation": "an error in a change of 1.04 J/m², against a bar of 0.45 and 0.54 for predicting no change"}}, "known_limit": "Against measurements of liquid metals on crystals with a gap, this method's works of separation did worse than predicting no change. They are those of ideal, clean faces, and can be many times the measured ones, above all on diamond, SiC and nitrides. Our DFT code often warns that a k-mesh, which is shifted off Γ, lacks the crystal's symmetry. For 107 bulk crystals with that warning, the HSE06 gaps were within 0.1 eV of VASP's. Its effect on the slabs is untested.", "warnings": ["TiW is a small ordered cell, which stands for a crystal whose mixed atoms are usually disordered.", "Nothing tests how far the two crystals would react in time, or whether this interface could be grown. Other faces, endings or oxygen contents can give very different values."], "caution": "Some of these results are doubtful; see the notes after them.", "substrate": {"formula": "BaZnF4", "space_group": "Cmc2_1", "lattice_lengths_A": [4.213, 14.326, 5.765], "face": "(110)", "cells_in_the_ending": 1, "outer_planes_before_relaxing": "F, Zn at 0.5 Å, F₂ at 0.9 Å, BaF at 1.7 Å (the cut goes through a plane of ZnF₂, and leaves it partly filled, with F)", "on_the_relaxed_bare_face": "each element's outermost atom lies at a depth of 0.0 Å for F, 0.7 Å for Zn and 1.6 Å for Ba", "hse06_gap_eV": 7.17, "r2scan_rvv10_gap_without_spin_orbit_coupling_eV": 5.39, "spin_orbit_coupling_included": true, "bare_ionisation_energy_eV": 8.86, "bare_electron_affinity_eV": 1.69}, "film": {"formula": "TiW", "space_group": "Fd-3m", "lattice_lengths_A": [6.341, 6.341, 6.341], "face": "(110)", "cells_in_the_ending": 1, "outer_planes_before_relaxing": "Ti₂W₂, Ti₂W₂ at 2.2 Å", "on_the_relaxed_bare_face": "each element's outermost atom lies at a depth of 0.0 Å for Ti and 0.2 Å for W", "note": "The lattice lengths are the unstrained crystal's, and the bare levels the strained film's.", "bare_work_function_eV": 4.61}, "fit": "3 cells of TiW(110) on 2 of BaZnF₄(110), with [1-1-2] along [1-10], in 86.1 Å² and 192 atoms; the film is strained by +5.0% and −3.9% in the plane and −0.2% along its normal", "values": {"electron_barrier_eV": 1.83, "hole_barrier_eV": 5.34, "work_of_separation_J_per_m2": 1.8, "shortest_distance_across_A": 1.92, "interface_dipole_eV": 1.09}, "standard_errors": {}, "definitions": {"electron_barrier_eV": "The substrate's conduction edge less the Fermi level.", "hole_barrier_eV": "The Fermi level less the substrate's valence edge.", "work_of_separation_J_per_m2": "The energy to part the interface into two relaxed slabs, with the film still strained.", "shortest_distance_across_A": "The shortest distance between an atom of the substrate and one of the film.", "interface_dipole_eV": "How far joining raises the film's levels against the substrate's, from where a common vacuum level puts them."}, "search": ["the learned potential PET-MAD, with D3's dispersion, relaxed 32 placings of 2 pairs of endings, and has a work of separation of 1.78 J/m² for this one", "BaZnF₄ ends, before relaxing and in one cell of its face, in F, Zn at 0.5 Å, F₂ at 0.9 Å, BaF at 1.7 Å (the cut goes through a plane of ZnF₂, and leaves it partly filled, with F)", "TiW ends, before relaxing and in one cell of its face, in Ti₂W₂, Ti₂W₂ at 2.2 Å", "TiW's indices are on its ordered cell's axes, and its (110) is the (110) face of its parent bcc"], "other_endings": ["in the same DFT with BaZnF₄ ending in BaF, F₂ at 1.0 Å, ZnF at 1.5 Å, ZnF at 1.9 Å, which ranks 0.71 J/m² behind: electron barrier 1.49 eV, hole barrier 5.68 eV, dipole +2.68 eV and work of separation 1.15 J/m², with a bare ionisation energy of 7.61 eV for BaZnF₄ and Ti–F nearest across (its joined cell's furthest atom, of F, moved 1.89 Å; less sure, for a rearranged joined cell and the start of a reaction or of mixing)"], "bonding": "shortest distance across 1.92 Å (Ti–F, the film's atom first); contacts within 1.17 times their covalent radii and 0.7 Å of both atoms' shortest: Ti–F 9.3 per nm² at 1.92–2.11 Å, W–F 1.2 per nm² at 2.42 Å, W–Zn 3.5 per nm² at 2.48–2.80 Å, W–Ba 1.2 per nm² at 3.63 Å", "structure": {"cell_A": [[0.0, 7.467, 0.0], [-11.529, 0.0, 0.0], [0.0, 0.0, 48.0]], "symbols": "F Zn F F Ba F F Ba F F Zn F F Zn F F Ba F F Ba F F Zn F F Zn F F Ba F F Ba F F Zn F F Zn F F Ba F F Ba F F Zn F F Zn F F Ba F F Ba F F Zn F F Zn F F Ba F F Ba F F Zn F F Zn F F Ba F F Ba F F Zn F F Zn F F Ba F F Ba F F Zn F F Zn F F Ba F F Ba F F Zn F F Zn F F Ba F F Ba F F Zn F Ti Ti W W Ti Ti W W Ti Ti W W Ti Ti W W Ti Ti W W Ti Ti W W Ti Ti W W Ti Ti W W Ti Ti W W Ti Ti W W Ti Ti W W Ti Ti W W Ti Ti W W Ti Ti W W Ti Ti W W Ti Ti W W Ti Ti W W Ti Ti W W", "substrate_atoms": 120, "positions_from_the_learned_potential_A": [[-2.99, 2.72, 7.25], [-2.95, 1.02, 7.97], [-1.52, 7.26, 8.08], [-4.25, 7.12, 8.13], [-2.78, 4.8, 8.84], [-0.41, 3.62, 9.34], [-3.11, 1.68, 9.87], [-0.0, 0.74, 10.06], [-1.38, 6.07, 10.69], [-4.39, 5.63, 10.72], [-0.21, 4.51, 11.14], [-2.13, 3.75, 11.46], [-4.95, 2.93, 11.71], [-3.09, 2.1, 11.93], [-1.52, 0.97, 12.21], [-4.29, 0.55, 12.31], [-2.9, 5.9, 12.95], [-0.25, 4.96, 13.25], [-3.13, 2.84, 13.87], [-0.01, 1.91, 14.15], [-1.41, 7.25, 14.77], [-4.41, 6.86, 14.89], [-0.21, 5.72, 15.22], [-2.07, 4.88, 15.47], [-4.95, 4.11, 15.69], [-3.09, 3.27, 15.94], [-1.53, 2.13, 16.28], [-4.29, 1.74, 16.39], [-2.89, 7.08, 17.02], [-0.25, 6.15, 17.29], [-3.13, 4.03, 17.92], [-0.01, 3.1, 18.19], [-1.41, 0.97, 18.81], [-4.41, 0.58, 18.93], [-0.21, 6.91, 19.26], [-2.07, 6.07, 19.51], [-4.95, 5.3, 19.74], [-3.09, 4.45, 19.99], [-1.53, 3.32, 20.32], [-4.29, 2.93, 20.43], [-2.89, 0.8, 21.06], [-0.25, 7.34, 21.33], [-3.13, 5.21, 21.96], [-11.49, 4.26, 22.17], [-1.39, 2.11, 22.89], [-4.37, 1.75, 23.04], [-0.17, 0.64, 23.16], [-1.85, 7.2, 23.78], [-4.91, 6.56, 23.78], [-3.1, 5.59, 23.94], [-1.56, 4.39, 24.22], [-4.37, 4.11, 24.47], [-2.85, 2.12, 25.17], [-0.06, 1.28, 25.73], [-3.03, 6.11, 25.87], [-0.28, 5.81, 25.95], [-1.38, 3.55, 26.92], [-4.58, 3.39, 27.29], [-11.5, 2.23, 27.49], [-3.5, 0.84, 27.42], [-8.76, 2.72, 7.25], [-8.71, 1.02, 7.97], [-7.29, 7.26, 8.08], [-10.01, 7.12, 8.13], [-8.54, 4.8, 8.84], [-6.17, 3.62, 9.34], [-8.88, 1.68, 9.87], [-5.77, 0.74, 10.06], [-7.15, 6.07, 10.69], [-10.16, 5.63, 10.72], [-5.98, 4.51, 11.14], [-7.9, 3.75, 11.46], [-10.71, 2.93, 11.71], [-8.85, 2.1, 11.93], [-7.29, 0.97, 12.21], [-10.05, 0.55, 12.31], [-8.67, 5.9, 12.95], [-6.01, 4.96, 13.25], [-8.89, 2.84, 13.87], [-5.78, 1.91, 14.15], [-7.17, 7.25, 14.77], [-10.18, 6.86, 14.89], [-5.97, 5.72, 15.22], [-7.83, 4.88, 15.47], [-10.72, 4.11, 15.69], [-8.86, 3.27, 15.94], [-7.29, 2.13, 16.28], [-10.05, 1.74, 16.39], [-8.66, 7.08, 17.02], [-6.01, 6.15, 17.29], [-8.89, 4.03, 17.92], [-5.78, 3.1, 18.19], [-7.17, 0.97, 18.81], [-10.18, 0.58, 18.93], [-5.97, 6.91, 19.26], [-7.83, 6.07, 19.51], [-10.72, 5.3, 19.74], [-8.86, 4.45, 19.99], [-7.29, 3.32, 20.32], [-10.05, 2.93, 20.43], [-8.66, 0.8, 21.06], [-6.01, 7.34, 21.33], [-8.89, 5.21, 21.96], [-5.85, 4.32, 22.22], [-7.19, 2.18, 22.99], [-10.15, 1.8, 23.06], [-5.95, 0.66, 23.22], [-7.72, 7.2, 23.58], [-10.67, 6.51, 23.65], [-8.84, 5.65, 24.15], [-7.29, 4.53, 24.61], [-10.06, 4.15, 24.71], [-8.72, 1.88, 25.2], [-5.94, 1.12, 25.5], [-9.12, 6.75, 25.82], [-5.58, 5.68, 26.28], [-7.7, 4.48, 27.82], [-10.18, 5.05, 28.18], [-6.03, 1.54, 27.4], [-0.64, 6.99, 28.16], [-8.48, 2.04, 40.74], [-11.36, 2.0, 40.75], [-1.75, 7.0, 40.56], [-10.4, 6.98, 40.56], [-0.8, 0.77, 38.47], [-11.36, 5.75, 38.47], [-9.44, 0.78, 38.51], [-10.4, 3.26, 38.51], [-8.48, 2.02, 36.25], [-11.36, 2.02, 36.25], [-1.76, 7.0, 36.25], [-10.4, 7.0, 36.25], [-0.8, 0.77, 34.02], [-11.36, 5.76, 34.01], [-9.45, 0.77, 34.03], [-10.38, 3.27, 34.03], [-8.47, 2.02, 31.78], [-11.34, 2.04, 31.83], [-1.76, 6.99, 31.8], [-10.4, 7.0, 31.76], [-0.72, 0.82, 29.68], [-11.45, 5.74, 29.64], [-9.35, 0.85, 29.71], [-10.35, 3.24, 29.66], [-0.79, 4.52, 40.74], [-3.68, 4.49, 40.75], [-5.59, 2.02, 40.56], [-2.71, 2.01, 40.56], [-4.64, 3.26, 38.47], [-3.68, 0.77, 38.47], [-1.76, 3.27, 38.51], [-2.72, 5.75, 38.51], [-0.8, 4.51, 36.25], [-3.68, 4.51, 36.25], [-5.61, 2.02, 36.25], [-2.71, 2.02, 36.25], [-4.65, 3.25, 33.99], [-3.66, 0.78, 33.99], [-1.77, 3.26, 34.03], [-2.71, 5.75, 34.05], [-0.8, 4.47, 31.82], [-3.68, 4.48, 31.82], [-5.59, 2.03, 31.74], [-2.71, 2.02, 31.72], [-4.56, 3.35, 29.25], [-3.73, 0.73, 29.28], [-1.71, 3.27, 29.66], [-2.82, 5.68, 29.81], [-4.63, 7.01, 40.74], [-7.52, 6.98, 40.75], [-9.44, 4.51, 40.56], [-6.56, 4.5, 40.56], [-8.49, 5.75, 38.47], [-7.52, 3.26, 38.47], [-5.6, 5.76, 38.51], [-6.56, 0.77, 38.51], [-4.64, 7.0, 36.25], [-7.52, 7.0, 36.25], [-9.45, 4.51, 36.25], [-6.56, 4.51, 36.25], [-8.5, 5.75, 34.01], [-7.51, 3.27, 33.99], [-5.62, 5.74, 34.04], [-6.55, 0.78, 34.03], [-4.64, 7.01, 31.82], [-7.56, 6.95, 31.83], [-9.42, 4.53, 31.76], [-6.57, 4.48, 31.75], [-8.51, 5.73, 29.34], [-7.51, 3.27, 29.4], [-5.5, 5.82, 29.82], [-6.62, 0.73, 29.7]], "relaxed_positions_A": [[-2.99, 2.72, 7.25], [-2.95, 1.02, 7.97], [-1.52, 7.26, 8.08], [-4.25, 7.12, 8.13], [-2.78, 4.8, 8.84], [-0.41, 3.62, 9.34], [-3.11, 1.68, 9.87], [-0.0, 0.74, 10.06], [-1.38, 6.07, 10.69], [-4.39, 5.63, 10.72], [-0.21, 4.51, 11.14], [-2.13, 3.75, 11.46], [-4.95, 2.93, 11.71], [-3.09, 2.1, 11.93], [-1.52, 0.97, 12.21], [-4.29, 0.55, 12.31], [-2.9, 5.9, 12.95], [-0.25, 4.96, 13.25], [-3.13, 2.84, 13.87], [-0.01, 1.91, 14.15], [-1.41, 7.25, 14.77], [-4.41, 6.86, 14.89], [-0.21, 5.72, 15.22], [-2.07, 4.88, 15.47], [-4.95, 4.11, 15.69], [-3.09, 3.27, 15.94], [-1.53, 2.13, 16.28], [-4.29, 1.74, 16.39], [-2.89, 7.08, 17.02], [-0.25, 6.15, 17.29], [-3.13, 4.03, 17.92], [-0.01, 3.1, 18.19], [-1.41, 0.97, 18.81], [-4.41, 0.58, 18.93], [-0.21, 6.91, 19.26], [-2.07, 6.07, 19.51], [-4.95, 5.3, 19.74], [-3.09, 4.45, 19.99], [-1.53, 3.32, 20.32], [-4.29, 2.93, 20.43], [-2.89, 0.8, 21.06], [-0.25, 7.34, 21.33], [-3.13, 5.21, 21.96], [-11.49, 4.25, 22.22], [-1.41, 2.16, 22.84], [-4.43, 1.76, 23.04], [-0.2, 0.64, 23.24], [-2.07, 7.27, 23.51], [-4.99, 6.5, 23.79], [-3.11, 5.64, 23.96], [-1.53, 4.54, 24.19], [-4.31, 4.11, 24.55], [-2.82, 2.01, 25.18], [-0.14, 0.96, 25.24], [-3.02, 6.31, 25.83], [-0.18, 5.86, 26.0], [-1.06, 3.4, 26.4], [-4.79, 3.36, 27.41], [-11.57, 2.67, 27.81], [-3.64, 0.9, 27.52], [-8.76, 2.72, 7.25], [-8.71, 1.02, 7.97], [-7.29, 7.26, 8.08], [-10.01, 7.12, 8.13], [-8.54, 4.8, 8.84], [-6.17, 3.62, 9.34], [-8.88, 1.68, 9.87], [-5.77, 0.74, 10.06], [-7.15, 6.07, 10.69], [-10.16, 5.63, 10.72], [-5.98, 4.51, 11.14], [-7.9, 3.75, 11.46], [-10.71, 2.93, 11.71], [-8.85, 2.1, 11.93], [-7.29, 0.97, 12.21], [-10.05, 0.55, 12.31], [-8.67, 5.9, 12.95], [-6.01, 4.96, 13.25], [-8.89, 2.84, 13.87], [-5.78, 1.91, 14.15], [-7.17, 7.25, 14.77], [-10.18, 6.86, 14.89], [-5.97, 5.72, 15.22], [-7.83, 4.88, 15.47], [-10.72, 4.11, 15.69], [-8.86, 3.27, 15.94], [-7.29, 2.13, 16.28], [-10.05, 1.74, 16.39], [-8.66, 7.08, 17.02], [-6.01, 6.15, 17.29], [-8.89, 4.03, 17.92], [-5.78, 3.1, 18.19], [-7.17, 0.97, 18.81], [-10.18, 0.58, 18.93], [-5.97, 6.91, 19.26], [-7.83, 6.07, 19.51], [-10.72, 5.3, 19.74], [-8.86, 4.45, 19.99], [-7.29, 3.32, 20.32], [-10.05, 2.93, 20.43], [-8.66, 0.8, 21.06], [-6.01, 7.34, 21.33], [-8.89, 5.21, 21.96], [-5.81, 4.29, 22.3], [-7.21, 2.18, 23.01], [-10.15, 1.8, 22.98], [-5.99, 0.65, 23.3], [-7.78, 7.23, 23.5], [-10.69, 6.45, 23.58], [-8.83, 5.64, 24.09], [-7.25, 4.57, 24.6], [-10.03, 4.13, 24.66], [-8.83, 1.83, 25.2], [-6.03, 1.06, 25.57], [-9.1, 6.72, 25.74], [-5.58, 5.68, 26.34], [-7.81, 4.49, 28.0], [-9.9, 6.35, 28.39], [-6.01, 1.51, 27.54], [-0.91, 6.8, 28.33], [-8.49, 2.04, 40.9], [-11.38, 2.0, 40.91], [-1.77, 7.0, 40.72], [-10.42, 6.99, 40.72], [-0.82, 0.78, 38.63], [-11.38, 5.76, 38.63], [-9.46, 0.78, 38.67], [-10.42, 3.26, 38.67], [-8.5, 2.02, 36.41], [-11.38, 2.03, 36.41], [-1.78, 7.0, 36.41], [-10.42, 7.0, 36.41], [-0.85, 0.77, 34.21], [-11.36, 5.76, 34.18], [-9.48, 0.77, 34.19], [-10.41, 3.26, 34.21], [-8.5, 2.01, 31.93], [-11.39, 1.98, 32.03], [-1.8, 7.01, 31.97], [-10.4, 6.98, 31.93], [-0.83, 0.79, 29.73], [-11.32, 5.64, 29.7], [-9.46, 0.81, 29.79], [-10.48, 3.15, 29.99], [-0.81, 4.53, 40.9], [-3.7, 4.49, 40.91], [-5.61, 2.02, 40.72], [-2.73, 2.01, 40.72], [-4.66, 3.27, 38.63], [-3.69, 0.78, 38.63], [-1.78, 3.27, 38.67], [-2.74, 5.75, 38.67], [-0.82, 4.51, 36.41], [-3.7, 4.51, 36.41], [-5.63, 2.02, 36.41], [-2.73, 2.02, 36.41], [-4.68, 3.25, 34.15], [-3.69, 0.79, 34.17], [-1.8, 3.27, 34.2], [-2.73, 5.75, 34.21], [-0.84, 4.51, 31.97], [-3.73, 4.47, 31.95], [-5.64, 2.03, 31.9], [-2.75, 2.01, 31.93], [-4.6, 3.38, 29.4], [-3.79, 0.77, 29.43], [-1.77, 3.3, 29.93], [-2.83, 5.74, 29.93], [-4.65, 7.02, 40.9], [-7.54, 6.98, 40.91], [-9.46, 4.51, 40.72], [-6.58, 4.5, 40.72], [-8.51, 5.76, 38.63], [-7.54, 3.27, 38.63], [-5.62, 5.76, 38.67], [-6.58, 0.77, 38.67], [-4.66, 7.0, 36.41], [-7.54, 7.0, 36.41], [-9.47, 4.51, 36.41], [-6.57, 4.51, 36.41], [-8.5, 5.75, 34.19], [-7.54, 3.26, 34.16], [-5.64, 5.75, 34.21], [-6.56, 0.77, 34.18], [-4.67, 7.03, 31.97], [-7.56, 6.95, 32.02], [-9.45, 4.53, 31.97], [-6.58, 4.47, 31.92], [-8.32, 5.78, 29.56], [-7.68, 3.19, 29.55], [-5.5, 5.83, 29.97], [-6.65, 0.71, 29.85]], "largest_force_eV_per_A": 0.077}, "notes_on_the_results": {"warnings": ["BaZnF₄'s bare levels, and so the dipole, are those of its partly filled plane, and may be far from a real surface's. So may the line-up, where the crystals hardly bond.", "The joined cell has rearranged, moving an atom of F in BaZnF₄ by 3.7 Å, and another search could end elsewhere.", "The crystals have begun to react or mix, and the values include that. These atoms have lost at least half of their shortest bonds to their own crystal, and are bonded to the other: 1 Zn of BaZnF₄ (from F to W) and 3 F of BaZnF₄ (from Zn to Ti)."]}, "run_times": ["structure search with the learned potential PET-MAD and D3 (192 atoms): 652 s on 16 vCPUs (AMD EPYC).", "r²SCAN+rVV10 potentials and edges of a bulk crystal in our DFT code (12 atoms): 6 s on 16 vCPUs (AMD EPYC).", "HSE06 band edges of a bulk crystal in our DFT code (12 atoms): 31 s on 16 vCPUs (Intel Xeon).", "r²SCAN+rVV10 relaxation of a slab in our DFT code, 5 runs (72 to 192 atoms): 104 to 2,267 s each on 16 vCPUs (AMD EPYC).", "r²SCAN+rVV10 single point of a slab in our DFT code, 2 runs (192 atoms): 307 to 511 s each on 60 vCPUs (Intel Xeon).", "r²SCAN+rVV10 single point of a slab in our DFT code, 3 runs (72 to 120 atoms): 140 to 237 s each on 16 vCPUs (AMD EPYC)."]}